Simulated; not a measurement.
{"formula": "LaSc2Ni9", "space_group": "R-3m", "property": "magnetic ground state among collinear orders", "method": {"name": "r²SCAN", "program": "dft", "known_error": "On metals of V to Ni other than oxides and halides in our tests, it told rightly whether a magnet has a net moment or is an antiferromagnet in 82 of 96, made strong magnets' net moments 14% too large on average, and gave moments to 13 of 22 that have no magnetic order. Its competing phases and elements may have used any of our builds. Put on one zero, their energies agreed within 0.13 meV per atom in nine of ten, but about one magnetic run in fifty ended in another state."}, "notes": ["The moments are spins alone, and a site's is that within a sphere whose radius is about 0.4 of its atom's shortest bond.", "A label such as Ni1 counts that element's sites, in the structure's order.", "Moments that are too large can reverse the polarisation's sign, as they do in iron.", "In our tests r²SCAN made most magnetic metals' net moments too large, a few by over half. A weak moment can be several times too large, and even a large one may not be real."], "caution": "Some of these results are doubtful; see the notes after them.", "structure": {"cell": {"a": 4.887, "c": 23.682}, "sites": [["La", "3a", 0, 0, 0], ["Sc", "6c", 0, 0, 0.1425], ["Ni", "3b", 0, 0, 0.5], ["Ni", "6c", 0, 0, 0.3334], ["Ni", "18h", 0.1648, 0.8352, 0.2474]], "relaxed_in": "r²SCAN", "starting_structure": "a guess, made by putting other elements into a known structure and scaling its cell"}, "values": {"magnetic_order": "ferromagnetic", "kind_of_order_is_decided_in_this_method": true, "net_moment_μB_per_formula_unit": 1.56, "magnetisation_T": 0.11, "site_moments_μB": {"La": -0.04, "Sc": -0.08, "Ni1": 0.26, "Ni2": 0.21, "Ni3": 0.25}, "spin_polarisation_at_fermi_level_percent": -36, "list_of_orders": [{"order": "parallel spins", "energy_meV_per_magnetic_atom": 0}, {"order": "no moments", "energy_meV_per_magnetic_atom": 6.2}]}, "ground_state": {"method": "r²SCAN", "program": "dft", "energy_above_hull_meV_per_atom": 0}, "notes_on_the_results": {"notes": ["By their coarse meshes of k-points, the list's energies can be several meV off.", "The polarisation is averaged over about 0.1 eV, and is negative since it favours the minority spin.", "DFT often gives a metal weak moments that the real one lacks, so this one's may not be real.", "This is the lowest state found from seven collinear starts. The list's distances and energies, per Ni, are from rougher runs with fewer k-points, on the structure relaxed from parallel spins. With the two compared states relaxed and with the full k-points, the best other state lies 5.9 meV per Ni higher."]}}